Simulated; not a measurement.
{"formula": "Sc3RuAu2", "space_group": "P4/mmm", "property": "Bader charges", "method": {"name": "r²SCAN, with Bader's analysis of the density", "program": "our DFT code", "known_error": "In our tests on over 100 crystals, our DFT code's and VASP's mean charges of an element differed by 0.01 e in the median, and by about 0.3 e at most, in perchlorates, where our DFT code's match a calculation with all the electrons."}, "notes": ["Sites are numbered by element in the order of the structure's list, and are given only where an element's atoms differ by 0.05 e or more.", "A Bader charge is not an oxidation state: in a salt it's usually smaller, and in an alloy it also counts how the atoms share the space.", "Our own script averages the atoms' charges, and gives any maximum of the density on a bond between two like atoms of a non-metal or metalloid to those atoms.", "Electrons between the atoms, as in an electride, count as an atom's unless the density has a maximum there.", "The values leave out spin–orbit coupling."], "values": {"mean_charges_e": {"Sc": 1.59, "Ru": -1.71, "Au": -1.53}, "charges_of_unlike_sites_e": {"Sc1": 1.65, "Sc2": 1.56}, "mean_basin_volumes_Å3": {"Sc": 10.6, "Ru": 24.3, "Au": 26.8}}, "structure": {"cell": {"a": 3.282, "c": 10.193}, "sites": [["Sc", "1a", 0, 0, 0], ["Sc", "2g", 0, 0, 0.3499], ["Ru", "1d", 0.5, 0.5, 0.5], ["Au", "2h", 0.5, 0.5, 0.174]], "relaxed_in": "r²SCAN", "starting_structure": "a guess, made by putting other elements into a known structure and scaling its cell"}, "ground_state": {"method": "r²SCAN", "program": "our DFT code", "energy_above_hull_meV_per_atom": 5, "magnetic_order": "none"}, "run_times": {"this_property": ["Our DFT code, r²SCAN single point with Bader charges (6 atoms, 768 k-points): 15 s on 4 vCPUs (AMD EPYC)."]}}